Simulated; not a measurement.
{"series": "The size of Al on a site of Hf in crystals with a gap, at the charge -1", "what_changes": "the host", "about": "These values are gathered from the members' own records, and the series may have further members that aren't given here. A pair of members is compared in the methods that have both. The methods disagree on it if two put it in opposite orders, each by more than any stated margin, and it's otherwise too close to tell if one is within that margin. Signs are counted likewise. A percentage is null where the mean size is within the margin. Agreement between methods doesn't show that they're right.", "quantities": [{"quantity": "the relaxation volume with the Fermi level tied to the valence band's edge, in Å³", "methods_and_checks": ["Plane-wave PAW DFT, from supercells' stresses, with each method on its own lattice. Against measurements, and as a share of their mean size, HSE06 missed the volumes of 12 dopants in Si, Ge, GaAs and diamond by 20% on average, the pressure shifts of 16 levels in Si, Ge, GaAs and InP by 19%, and the traceless dipoles of 6 defects in Si and diamond by 26%, with every clear sign right. Most of those levels' shifts are largely the band's own. No other host was checked, and so no oxide or nitride."], "members": [{"member": "monoclinic HfO2", "HSE06": -4.4, "DD-r²SCAN": -3.2, "r²SCAN": -3.3}, {"member": "polar Hf0.5Zr0.5O2 with its cations ordered", "HSE06": -2.2, "DD-r²SCAN": -2.4, "r²SCAN": -2.1}, {"member": "polar orthorhombic HfO2", "HSE06": -2.2, "DD-r²SCAN": -2.4, "r²SCAN": -2.1}], "agreement": {"margin": 0.7, "all methods": {"on_each_member's_sign": {"agree": 3, "disagree": 0}, "on_each_pair's_order": {"agree": 2, "disagree": 0, "too_close_to_tell": 1}}, "DD-r²SCAN against HSE06": {"on_each_member's_sign": {"agree": 3, "disagree": 0}, "on_each_pair's_order": {"agree": 2, "disagree": 0, "too_close_to_tell": 1}, "mean_difference": 0.267, "mean_absolute_difference_as_percent_of_the_mean_size": 18.2, "mean_absolute_difference_in_changes_between_members_as_percent_of_their_mean_size": 63.6}, "r²SCAN against HSE06": {"on_each_member's_sign": {"agree": 3, "disagree": 0}, "on_each_pair's_order": {"agree": 2, "disagree": 0, "too_close_to_tell": 1}, "mean_difference": 0.433, "mean_absolute_difference_as_percent_of_the_mean_size": 14.8, "mean_absolute_difference_in_changes_between_members_as_percent_of_their_mean_size": 45.5}}}]}